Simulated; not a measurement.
{"reaction": "RuO4 + Si(OH)(NH2)3 → RuO3(OSi(NH2)3)(OH)", "site": "Si(OH)(NH2)3 stands for a silanol on nitride. The surface is silicon nitride.", "what": "Addition across Ru=O. It breaks H–O, and makes Ru–O and H–O.", "about": "In area-selective deposition, unwanted growth often starts at a few sites or flaws of the surface that should stay bare. This is one first reaction at such a site, of a precursor, a fragment of one, an inhibitor, a co-reactant or a by-product. The second reactant is a small molecule that stands for one site of a surface, and its other groups only cap the bonds that would go on into the solid. It's free in the gas, so it lacks the solid's stiffness, crowding and neighbouring sites, and a cap that bends round and binds can set a value or a trend. Each molecule is taken as a monomer, though some dimerise, as many of Al's do. The entropies and rates are those of two free molecules, so they don't give a chance of sticking to a surface. The reaction was listed by rule, so the same pair may react faster in another way, and its molecules may never have been made. A complex may be held by a cap, and needn't be the lowest. Formulas show which atoms were joined at the start, and no multiple bonds.", "method": {"program": "PySCF 2.15.1, in Gaussian basis sets with density fitting. Elements beyond Kr have scalar-relativistic core potentials, and lighter ones no relativity.", "search": "The learned potential OrbMol-v2 searched each molecule's shapes, conformers and spins. It sought the path from random guesses with the bonds half made, and by drawing the free molecules together, and followed each saddle down on both sides. Isomers of one complex are taken to interconvert freely.", "structures": "The lowest few forms of each molecule and the lowest path's saddles were relaxed in ωB97X-D3(BJ), in def2-TZVP with def2-SVP on C and H. So were that path's intermediates, and the reactants' complex and the deepest one where the potential binds them by over 34 kJ/mol, in one whole spin. That functional also gave the harmonic vibrations (by finite differences), the dipoles, the Mayer bond orders and the Hirshfeld charges, whose free atoms are spherical, spin-restricted Hartree–Fock ones.", "energies": "Single points on those structures in def2-TZVPD, with no counterpoise correction. ωB97M-V is the main method, and each molecule has the spin that is lowest in it. Open shells are unrestricted, and so is a singlet saddle, pair's complex or molecule with a partly filled d shell, where ωB97X-D3(BJ) finds that lower. Those states were tested for stability only in that functional, from which the others start. The d⁰ molecules of Cr, Ru and Os were tested too, unless a doubt says otherwise, but are taken as open shells only where all four functionals prefer that by 8 kJ/mol or more, since exact exchange favours it. Other singlet molecules are restricted and untested. r²SCAN has no exact exchange, and usually puts barriers too low. Spin–orbit coupling is left out, but for the levels of free O, OH and halogen atoms, which are from separate first-order PBE0 runs in our DFT code.", "CCSD(T)": "On restricted Hartree–Fock orbitals with a frozen core, in def2-TZVPP, plus MP2's change on going to def2-QZVPP. It isn't extrapolated to a complete basis. Transition metals' outer s and p shells, and the d shells of Ga to Br and In to I, are correlated in these valence bases with no counterpoise correction, which overbinds their saddles and complexes (by up to 26 kJ/mol, or 39%, in a few tests in MP2).", "thermal_terms": "Ideal gases at 1 bar, of rigid rotors with unscaled harmonic vibrations, each in one conformer. The entropy of modes under about 100 cm⁻¹ is damped by Grimme's formula. All the methods share these terms.", "rates": "Transition-state theory from the free reactants over each saddle, with Eckart's tunnelling. That is in series with their meeting, as hard spheres 5 Å across, and with the products' parting, by detailed balance with such a meeting (or for a single product, with its falling apart at kT/h). They're forward rates, in the limit of high pressure, with any complex in a steady state. An error of 10 kJ/mol changes one eightfold at 300 °C. The shared entropies' error can be tenfold too, and isn't in the spread."}, "known_errors": ["Against measurements on small molecules, ωB97M-V missed three of our five marks. Its reaction enthalpies are off by 7 kJ/mol on average (8%) in 27 cases with no transition metal, which passed, and by 20 (24%) in 14 with one, which missed. Its 16 rates of abstraction are off threefold on average, which passed. Its 12 other rates are off twentyfold, and their changes between like cases by 106%, which missed. The worst are its only two of transition metals: Ti(NMe2)4 with NH3 is ten million times too slow, for no known reason, and Fe(CO)4 with H2, which changes spin, 20,000 times too fast. Its 20 activation energies are off by 7 kJ/mol (42%), which missed. In that order CCSD(T), which lacks that Ti case, is off by 6%, 16%, elevenfold, eightfold and 21%. Four more cases have no calculated rate. Nearly all the rates are of silanes and germanes, and none is of Mo, W, Ru, Rh or Ir, nor of an exchange between centres, a silylation, an addition to an oxo or a transfer of O.", "In 47 random cases with a rate, most of them small, a separate search from other random starts gave one over ten times higher in 1 (2%), by 300,000 times, and over ten times lower in 2.", "DFT refines only the potential's lowest saddle for a stage, unless that fails. ", "No site's model was checked against a measurement on a surface. So a small difference between two sites may be chance."], "molecules": {"RuO4": {"spin": "singlet", "charges_e": ["Ru +1.07"], "dipole_D": 0.0, "symmetry_number": 12}, "Si(OH)(NH2)3": {"spin": "singlet", "reacting_bonds": ["H–O 0.96 Å, order 0.94"], "dipole_D": 1.44, "symmetry_number": 1}, "RuO3(OSi(NH2)3)(OH)": {"spin": "singlet", "reacting_bonds": ["Ru–O 1.94 Å, order 0.80", "H–O 0.99 Å, order 0.90"], "charges_e": ["Ru +1.05"], "dipole_D": 3.88, "symmetry_number": 1}}, "the_parted_bond_in_the_product": "H–O 2.17 Å, order 0.00", "reaction_enthalpy_at_298_K_kJ_mol": {"ωB97M-V": 94.1, "PW6B95-D3(BJ)": 88.1, "PBE0-D3(BJ)": 86.0, "r²SCAN-D4": 71.0, "CCSD(T)": 86.4, "range": "23.1 kJ/mol, 27% of their mean size", "signs": "agree"}, "of_which_zero_point_kJ_mol": 7.2, "reaction_entropy_at_298_K_J_mol_K": -167.2, "ωB97M-V_reaction_free_energy_at_1_bar_kJ_mol": {"100 °C": 157.3, "200 °C": 175.2, "300 °C": 193.1, "400 °C": 210.9}, "paths": [{"whole_spin": "singlet", "tries": 176, "path": "The lowest found. A lower one may exist.", "stages": [{"saddle_between": "the reactants' complex and the product, by descents on the potential, whose saddle is like this one", "imaginary_mode_cm-1": "1099i", "enthalpy_over_the_free_reactants_at_298_K_kJ_mol": {"ωB97M-V": 116.5, "PW6B95-D3(BJ)": 111.5, "PBE0-D3(BJ)": 107.1, "r²SCAN-D4": 90.5, "CCSD(T)": 106.4, "range": "26.0 kJ/mol, 24% of their mean size", "signs": "agree"}, "of_which_zero_point_kJ_mol": -5.4, "entropy_at_298_K_J_mol_K": -168.4, "parting": ["H–O 1.30 Å, order 0.32"], "forming": ["Ru–O 2.15 Å, order 0.56", "H–O 1.13 Å, order 0.61"], "charge_on_the_first_reactants_atoms_e": 0.09, "structure_Å": "Ru 0.00 0.00 0.00; O 0.01 1.26 1.08; O -1.37 0.70 -0.93; O 1.52 -0.01 -0.65; O -0.29 -1.35 0.90; N -1.08 -3.10 -3.44; H -1.21 -4.04 -3.79; H -0.85 -2.45 -4.18; Si -0.48 -2.84 -1.86; N 1.13 -3.24 -1.40; H 1.41 -4.20 -1.32; H 1.89 -2.64 -1.67; N -1.47 -3.79 -0.85; H -2.45 -3.87 -1.02; H -1.23 -3.93 0.12; O -0.51 -1.19 -1.72; H -1.32 -0.18 -1.63"}]}], "rates": {"°C": [100, 200, 300, 400], "log10_rate_constant_cm3_per_molecule_and_s": {"ωB97M-V": [-31.3, -27.9, -25.7, -24.1], "PW6B95-D3(BJ)": [-30.6, -27.4, -25.2, -23.7], "PBE0-D3(BJ)": [-30.0, -26.9, -24.8, -23.3], "r²SCAN-D4": [-27.7, -25.0, -23.3, -22.1], "CCSD(T)": [-29.9, -26.8, -24.8, -23.3], "range": [3.6, 2.9, 2.4, 2.0]}, "ωB97M-V_log10_chance_per_collision": [-21.8, -18.4, -16.2, -14.7], "ωB97M-V_limited_at_300_°C_by": "a saddle", "ωB97M-V_tunnelling_factor_at_the_highest_saddle": [2.2, 1.6, 1.4, 1.3]}, "doubts": ["Some of these results are doubtful; see the notes after them."], "notes_on_the_results": {"doubts": ["In ωB97X-D3(BJ) RuO3(OSi(NH2)3)(OH) has a singlet form at least 135 kJ/mol lower, in which a new N–O bond has formed, so it may not last.", "RuO3(OSi(NH2)3)(OH) also has a triplet, whose energy over the closed shell in kJ/mol is -17 in ωB97M-V, +0 in PW6B95-D3(BJ), +0 in PBE0-D3(BJ), +44 in r²SCAN-D4. Exact exchange favours such states, and the functionals don't all clearly prefer it, so every method's values are for the closed shell."]}, "run_times": ["search over shapes, conformers and spins, with the learned potential OrbMol-v2, 3 runs (5 to 17 atoms): 20 to 128 s each on 4 vCPUs (AMD EPYC, Intel Xeon).", "ωB97X-D3(BJ) relaxations and vibrations, and single points in four functionals, in PySCF, 3 runs (5 to 12 atoms): 175 to 1,691 s each on 8 vCPUs (AMD EPYC).", "ωB97X-D3(BJ) relaxations and vibrations, and single points in four functionals, in PySCF, 4 runs (17 atoms): 3,686 to 6,346 s each on 16 vCPUs (AMD EPYC).", "search for a reaction's path, with the learned potential OrbMol-v2, 2 runs (17 atoms): 438 to 452 s each on 16 vCPUs (AMD EPYC).", "ωB97X-D3(BJ) saddle search and vibrations, and single points in four functionals, in PySCF (17 atoms): 1,457 s on 16 vCPUs (Intel Xeon).", "CCSD(T) in a triple-zeta basis, and MP2 in that and a quadruple-zeta one, in PySCF, 2 runs (17 atoms): 7,984 to 10,382 s each on 32 vCPUs (AMD EPYC).", "CCSD(T) in a triple-zeta basis, and MP2 in that and a quadruple-zeta one, in PySCF, 2 runs (5 to 12 atoms): 329 to 577 s each on 8 vCPUs (AMD EPYC)."]}